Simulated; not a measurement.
{"formula": "Ra2TeSe2", "space_group": "I4/mmm", "property": "orbital make-up of the electronic states", "method": {"name": "r²SCAN+rVV10, with Löwdin's projections of the states", "program": "our DFT code", "known_error": "In our tests on 61 crystals, our DFT code and VASP agreed within 0.05 eV on a centre and 1 point on a share nine times in ten, but another choice of orbitals often changes a share by 10 to 60% of itself, and typically moves a centre by 0.1 eV, or by 0.3 for an early metal's d and 0.7 for a metal's p."}, "notes": ["Our DFT code projects the states on free atoms' orbitals, made orthogonal by Löwdin's method, and our own script averages over energy, so counts and shares are approximate.", "A shell's centre is the mean energy of the middle 80% of its filled states, over all its element's atoms, and its marks are the means around their 10% and 90% points. Its count includes its share of the bonds, so a formally empty shell has one too.", "Energies are from the valence-band top, and states are counted down to −17 eV. A shell may have gaps between its marks, so its centre is a mean and needn't be a level. Weight in a distant band can pull a mark far out, and the centre too.", "The shares of the highest filled and the lowest empty state are means over any states that are degenerate with them. Those within 0.3 eV can differ, since a flatter band nearby can outweigh that state.", "The rest of the states lies in shells that aren't named, such as most elements' outer s, or in no orbital, as between the atoms. Most metals' empty p shells aren't projected on, so their neighbours' counts and shares take in part of that weight.", "The empty d shell of Ra is projected on for the shares, and not for the counts.", "The d shell of Ra is wide enough to take in part of the neighbours' states, so its weight in the filled states can be too high.", "These states are calculated without spin–orbit coupling, which would split Se 4p and Te 5p.", "The remaining notes are on the crystal's structure and ground state.", "Nearly all the compounds of Ra from which the hull is built are copies of like elements' compounds, so a missing competing phase is likelier than usual.", "The gap in r²SCAN+rVV10 is typically 20 to 30% too narrow, by our tests.", "With spin–orbit coupling a gap in r²SCAN+rVV10 is usually too narrow, so it needn't be nearer the real one than the gap without."], "structure": {"cell": {"a": 4.655, "c": 16.801}, "sites": [["Ra", "4e", 0, 0, 0.3683], ["Te", "2a", 0, 0, 0], ["Se", "4e", 0, 0, 0.1701]], "relaxed_in": "r²SCAN+rVV10", "starting_structure": "a guess, made by putting other elements into another crystal's structure, with its cell estimated from like compounds, by learned potentials and a fit to DFT's volumes"}, "values": {"filled_shells": {"Te 5s": {"electrons_per_atom": 1.9, "centre_eV": -10.14, "lower_mark_eV": -12.5, "upper_mark_eV": -7.4}, "Te 5p": {"electrons_per_atom": 4.6, "centre_eV": -1.89, "lower_mark_eV": -4.1, "upper_mark_eV": -0.3}, "Se 4p": {"electrons_per_atom": 5.2, "centre_eV": -1.64, "lower_mark_eV": -3.9, "upper_mark_eV": -0.6}}, "shares_within_0.3_eV_of_the_valence_band_top_percent": {"Te 5p": 54, "Se 4p": 37, "Ra 6d": 7, "the rest": 2}, "shares_within_0.3_eV_of_the_conduction_band_bottom_percent": {"Te 5p": 42, "Se 4p": 23, "Ra 6d": 9, "Te 5s": 1, "the rest": 25}, "shares_of_the_highest_filled_state_percent": {"Te 5p": 68, "Se 4p": 30, "Ra 6d": 1, "the rest": 2}, "shares_of_the_lowest_empty_state_percent": {"Te 5p": 43, "Se 4p": 21, "Ra 6d": 3, "the rest": 33}}, "ground_state": {"method": "r²SCAN+rVV10", "program": "our DFT code", "energy_above_hull_meV_per_atom": 3, "magnetic_order": "none"}, "run_times": {"this_property": ["Our DFT code, r²SCAN+rVV10 single point with density of states, 2 runs (5 atoms, 6×6×6 k-mesh, 13×13×13 k-mesh for the density of states): 14 to 22 s each on 16 vCPUs (Intel Xeon).", "Of these, the runs added for the analysis of the shells (methods run: r²SCAN+rVV10) used 5.9 vCPU-minutes.", "Of these, the runs added for the analysis of the band edges (methods run: r²SCAN+rVV10) used 3.7 vCPU-minutes.", "A calculation may also rest on runs that weren't added for it."]}}